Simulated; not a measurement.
{"material": "Fm-3m TbAs(100) on F-43m BN(100)", "family": "metals on semiconductors and insulators", "design": {"substrate": "BN F-43m", "film": "TbAs", "fit": 1}, "method": "One abrupt interface between two stoichiometric slabs in vacuum, at 0 K, with the film strained to the substrate. Indices are on the axes of each space group's standard setting. Each crystal was relaxed beforehand in r²SCAN+rVV10 in VASP. The learned potential PET-MAD ranked its faces and endings, and with D3 chose the arrangement, and but for magnetic metals and some other magnets set the film's thinning and inner displacements and each slab's far face, which DFT holds as they are. r²SCAN+rVV10 in our DFT code (PAW, 480 eV, dipole correction) relaxed up to 6 Å on each side of the interface, and the same atoms of each slab alone, for up to three pairs of endings. The values are those of the pair with the highest work of separation less the cost of its two cuts, which is the potential's less what the bare slabs gain in DFT. Band edges are those of the unstrained bulk crystals in HSE06, plus any spin–orbit shift from r²SCAN in VASP, lined up by the atoms' potentials in each slab's middle, and followed to the interface along any field there.", "check_against_measurements": {"summary": "The barriers were compared with published measurements on 249 pairs, whatever face was measured and with a pair's two barriers related by its measured gap, and were 0.45 eV off for electrons and 0.53 for holes (root mean square), with the largest misses on wide gaps. Their differences between two substrates under one metal beat predicting none, though for electrons only narrowly without the gaps of over 5 eV, but those between two metals on one substrate didn't: they were 0.44 eV off against 0.38, though 70% of those measured at 0.2 eV or more had the right sign. The works were compared with those of 62 pairs, mostly from liquid drops on ceramics or glass and then raised by 28% (the median by which the solid metals' calculated surface energies exceed their liquids' measured surface tensions), and were 0.76 J/m² too high on average, most of all on nitrides, SiC and diamond, and their differences were worse than predicting none (1.04 against 0.54 J/m²). The dipole is unchecked. Where two metals' barriers were calculated to differ by 0.65 eV or more, the measured difference was typically a third of that, so a ranking of metals is the calculation's, and may not hold in real contacts. The 25 electron barriers that were calculated at 0.6 eV or less, with 1.5 eV or more for holes, were 0.5 eV too low on average. About a fifth of the library was added after this comparison: most of its magnets, ordered alloys and semimetals, every crystal of over 24 atoms, and those with Pr, Nd or a noble gas. Eleven electron barriers with those metals, seven of them Cr's, were then 0.77 eV off, or 0.43 without Cr on BN, which was 2.2 eV too low. Three more were stopped unfinished.", "properties": {"electron barrier": {"bar": "missed, with an error in a change of substrate of 0.63 eV, against a bar of 0.40 and 1.31 for predicting no change", "least_change_taken_as_resolved": "0.65 eV"}, "hole barrier": {"bar": "missed, with an error in a change of substrate of 0.80 eV, against a bar of 0.40 and 1.71 for predicting no change", "least_change_taken_as_resolved": "0.8 eV"}}, "failed": {"a barrier's change between two metals on one substrate": "an error of 0.44 eV, against a bar of 0.40 and 0.38 for predicting no change", "work of separation": "an error in a change of 1.04 J/m², against a bar of 0.45 and 0.54 for predicting no change"}}, "known_limit": "Against measurements of liquid metals on crystals with a gap, this method's works of separation did worse than predicting no change. They are those of ideal, clean faces, and can be many times the measured ones, above all on diamond, SiC and nitrides. Where our DFT code holds a lanthanide's 4f shell in the core, it uses pslibrary's PAW files with an added f projector. That projector was set by agreement with VASP, so a repeat in VASP isn't wholly independent. Our DFT code often warns that a k-mesh, which is shifted off Γ, lacks the crystal's symmetry. For 107 bulk crystals with that warning, the HSE06 gaps were within 0.1 eV of VASP's. Its effect on the slabs is untested.", "warnings": ["The 4f electrons of Tb are held in the core, as for a trivalent atom, by pslibrary's PAW files with an added f projector that was set by agreement with VASP.", "Nothing tests how far the two crystals would react in time, or whether this interface could be grown. Other faces, endings or oxygen contents can give very different values."], "caution": "Some of these results are doubtful; see the notes after them.", "substrate": {"formula": "BN", "space_group": "F-43m", "lattice_lengths_A": [3.611, 3.611, 3.611], "face": "(100)", "cells_in_the_ending": 2, "outer_planes_before_relaxing": "B, N₂ at 0.9 Å, B₂ at 1.8 Å, N₂ at 2.7 Å", "on_the_relaxed_bare_face": "each element's outermost atom lies at a depth of 0.0 Å for B and 0.4 Å for N", "hse06_gap_eV": 5.79, "r2scan_rvv10_gap_without_spin_orbit_coupling_eV": 4.96, "spin_orbit_coupling_included": false, "bare_ionisation_energy_eV": 6.29, "bare_electron_affinity_eV": 0.5}, "film": {"formula": "TbAs", "space_group": "Fm-3m", "lattice_lengths_A": [5.824, 5.824, 5.824], "face": "(100)", "cells_in_the_ending": 1, "outer_planes_before_relaxing": "TbAs, TbAs at 2.9 Å", "on_the_relaxed_bare_face": "each element's outermost atom lies at a depth of 0.0 Å for As and 0.2 Å for Tb", "note": "The lattice lengths are the unstrained crystal's, and the bare levels the strained film's.", "bare_work_function_eV": 3.98}, "fit": "4 cells of TbAs(100) on 10 of BN(100), with [01-1] along [02-1], in 65.2 Å² and 192 atoms; the film is strained by −2.0% and −2.0% in the plane and +0.7% along its normal", "values": {"electron_barrier_eV": 4.09, "hole_barrier_eV": 1.7, "work_of_separation_J_per_m2": 1.11, "shortest_distance_across_A": 2.17, "interface_dipole_eV": -0.61}, "standard_errors": {}, "definitions": {"electron_barrier_eV": "The substrate's conduction edge less the Fermi level.", "hole_barrier_eV": "The Fermi level less the substrate's valence edge.", "work_of_separation_J_per_m2": "The energy to part the interface into two relaxed slabs, with the film still strained.", "shortest_distance_across_A": "The shortest distance between an atom of the substrate and one of the film.", "interface_dipole_eV": "How far joining raises the film's levels against the substrate's, from where a common vacuum level puts them."}, "search": ["the learned potential PET-MAD, with D3's dispersion, relaxed 32 placings of 2 pairs of endings, and has a work of separation of 1.26 J/m² for this one", "BN(100) is made neutral by a partly filled outer plane, and ends, before relaxing and in 2 cells of its face, in B, N₂ at 0.9 Å, B₂ at 1.8 Å, N₂ at 2.7 Å", "TbAs ends, before relaxing and in one cell of its face, in TbAs, TbAs at 2.9 Å", "the potential has no spin, and was given Y in place of Tb"], "other_endings": ["in the same DFT with BN ending in N, B₂ at 0.9 Å, N₂ at 1.8 Å, B₂ at 2.7 Å, which ranks 0.06 J/m² behind: electron barrier 2.33 eV, hole barrier 3.46 eV, dipole −2.72 eV and work of separation 1.08 J/m², with a bare ionisation energy of 10.15 eV for BN and As–N nearest across (its joined cell's furthest atom, of Tb, moved 0.55 Å; less sure, for states deep in a bare slab's gap)"], "bonding": "shortest distance across 2.17 Å (As–B, the film's atom first); contacts within 1.17 times their covalent radii and 0.7 Å of both atoms' shortest: As–B 6.1 per nm² at 2.17–2.23 Å, Tb–N 12.3 per nm² at 2.47–3.09 Å, Tb–B 7.7 per nm² at 2.59–2.67 Å", "structure": {"cell_A": [[-2.553, 7.659, 0.0], [-7.659, -2.553, 0.0], [0.0, 0.0, 38.4]], "symbols": "B N N B B N N B B N N B B N N B B N N B B N N B B N N B B N N B B N N B B N N B B N N B B N N B B N N B B N N B B N N B B N N B B N N B B N N B B N N B B N N B B N N B B N N B B N N B B N N B B N N B B N N B B N N B B N N B B N N B B N N B B N N B B N N B B N N B B N N B B N N B B N N B B N N B B N N B B N N B B N N B Tb As Tb As Tb As Tb As Tb As Tb As Tb As Tb As Tb As Tb As Tb As Tb As Tb As Tb As Tb As Tb As", "substrate_atoms": 160, "positions_from_the_learned_potential_A": [[-5.11, 0.0, 7.0], [-5.11, 3.84, 7.38], [-5.11, 1.27, 7.38], [-6.38, 3.83, 8.29], [-6.38, 1.28, 8.29], [-6.37, 2.55, 9.19], [-3.84, 2.55, 9.19], [-5.11, 0.0, 10.1], [-5.11, 2.55, 10.1], [-5.11, 3.83, 10.99], [-5.11, 1.28, 10.99], [-6.38, 3.83, 11.89], [-6.38, 1.28, 11.89], [-6.38, 2.55, 12.8], [-3.83, 2.55, 12.8], [-5.11, 0.0, 13.7], [-5.11, 2.55, 13.7], [-5.11, 3.83, 14.6], [-5.11, 1.28, 14.6], [-3.83, 1.28, 15.5], [-6.38, 1.28, 15.5], [-6.38, 2.55, 16.41], [-3.83, 2.55, 16.41], [-5.12, 0.0, 17.31], [-5.11, 2.55, 17.31], [-5.09, 3.82, 18.18], [-5.14, 1.26, 18.23], [-3.85, 1.31, 19.11], [-6.44, 1.26, 19.17], [-6.37, 2.55, 20.06], [-3.91, 2.57, 20.04], [-5.13, 2.31, 20.71], [-7.66, 2.55, 7.0], [-5.11, -1.27, 7.38], [-7.66, 3.82, 7.38], [-6.38, -1.28, 8.29], [-8.93, 3.83, 8.29], [-8.92, 5.11, 9.19], [-6.4, 5.11, 9.19], [-7.66, 2.55, 10.1], [-7.66, 5.11, 10.1], [-5.11, -1.28, 10.99], [-7.66, 3.83, 10.99], [-6.38, -1.28, 11.89], [-8.94, 3.83, 11.89], [-8.94, 5.11, 12.8], [-6.38, 5.11, 12.8], [-7.66, 2.55, 13.7], [-7.66, 5.11, 13.7], [-5.11, -1.28, 14.6], [-7.66, 3.83, 14.6], [-6.38, 3.83, 15.5], [-8.94, 3.83, 15.5], [-8.94, 5.11, 16.41], [-6.38, 5.11, 16.41], [-7.66, 2.55, 17.3], [-7.66, 5.1, 17.31], [-5.12, -1.26, 18.2], [-7.65, 3.81, 18.21], [-6.34, 3.8, 19.09], [-8.88, 3.85, 19.17], [-8.76, 5.15, 20.12], [-6.32, 5.09, 19.84], [-7.43, 5.13, 20.64], [-0.0, 0.0, 7.0], [-7.66, 1.29, 7.38], [-7.66, -1.28, 7.38], [-1.28, 3.83, 8.29], [-1.28, 1.28, 8.29], [-1.26, 2.55, 9.19], [-6.4, -0.0, 9.19], [-10.21, 5.11, 10.1], [-7.66, 0.0, 10.1], [-7.66, 1.28, 10.99], [-7.66, -1.28, 10.99], [-1.28, 3.83, 11.89], [-1.28, 1.28, 11.89], [-1.28, 2.55, 12.8], [-6.38, 0.0, 12.8], [-7.66, -2.55, 13.7], [-7.66, 0.0, 13.7], [-7.66, 1.28, 14.6], [-7.66, -1.28, 14.6], [-6.38, -1.28, 15.5], [-1.28, 1.28, 15.5], [-1.28, 2.55, 16.41], [-6.38, 0.0, 16.41], [-10.2, 5.11, 17.31], [-7.65, 0.0, 17.31], [-7.67, 1.29, 18.21], [-7.64, -1.3, 18.2], [-6.38, -1.28, 19.18], [-1.29, 1.32, 19.04], [-1.33, 2.57, 19.83], [-6.55, -0.04, 20.12], [-7.89, -0.02, 20.63], [-2.56, 2.55, 7.0], [-2.55, 6.39, 7.38], [-2.55, 3.82, 7.38], [-3.83, 6.38, 8.29], [-3.83, 3.83, 8.29], [-3.82, 5.11, 9.19], [-8.95, 2.55, 9.19], [-2.55, 2.55, 10.1], [-2.55, 5.11, 10.1], [-2.55, 6.38, 10.99], [-2.55, 3.83, 10.99], [-3.83, 6.38, 11.89], [-3.83, 3.83, 11.89], [-3.83, 5.11, 12.8], [-8.94, 2.55, 12.8], [-2.55, 2.55, 13.7], [-2.55, 5.11, 13.7], [-2.55, 6.38, 14.6], [-2.55, 3.83, 14.6], [-1.28, 3.83, 15.5], [-3.83, 3.83, 15.5], [-3.83, 5.11, 16.41], [-8.94, 2.55, 16.41], [-2.56, 2.57, 17.29], [-2.55, 5.11, 17.31], [-2.52, 6.4, 18.23], [-2.57, 3.84, 18.18], [-1.32, 3.86, 19.09], [-3.83, 3.83, 19.14], [-3.75, 5.09, 20.04], [-8.94, 2.56, 20.06], [-2.53, 5.35, 20.71], [-5.11, 5.11, 7.0], [-2.55, 1.29, 7.38], [-5.11, 6.38, 7.38], [-3.83, 1.28, 8.29], [-3.83, -1.28, 8.29], [-3.82, -0.0, 9.19], [-1.29, -0.0, 9.19], [-5.11, 5.11, 10.1], [-2.55, 0.0, 10.1], [-2.55, 1.28, 10.99], [-5.11, 6.38, 10.99], [-3.83, 1.28, 11.89], [-3.83, -1.28, 11.89], [-3.83, 0.0, 12.8], [-1.28, 0.0, 12.8], [-5.11, 5.11, 13.7], [-2.55, 0.0, 13.7], [-2.55, 1.28, 14.6], [-5.11, 6.38, 14.6], [-3.83, 6.38, 15.5], [-3.83, -1.28, 15.5], [-3.83, 0.0, 16.41], [-1.28, 0.0, 16.41], [-5.1, 5.09, 17.29], [-2.55, 0.0, 17.28], [-2.58, 1.29, 18.17], [-5.08, 6.37, 18.17], [-3.8, 6.35, 19.11], [-6.37, 6.33, 19.04], [-3.83, -0.03, 19.97], [-1.27, 0.03, 19.97], [-2.55, -0.0, 20.29], [-6.39, 5.11, 31.25], [-7.66, 2.56, 31.4], [-7.66, 2.56, 28.44], [-6.39, 5.11, 28.41], [-6.44, 5.08, 25.56], [-6.39, -1.27, 25.47], [-7.66, 2.55, 22.11], [-6.48, 5.11, 22.64], [-5.11, 1.28, 31.25], [-6.38, -1.27, 31.4], [-6.39, -1.27, 28.44], [-5.11, 1.28, 28.41], [-5.14, 1.32, 25.53], [-7.66, 2.56, 25.5], [-6.39, -1.27, 22.4], [-5.11, 1.34, 22.63], [-2.56, 6.39, 31.25], [-3.83, 3.83, 31.4], [-3.83, 3.83, 28.44], [-2.56, 6.38, 28.41], [-2.52, 6.35, 25.53], [-2.56, 0.01, 25.57], [-3.84, 3.83, 22.44], [-2.56, 6.32, 22.63], [-1.28, 2.56, 31.25], [-2.56, 0.0, 31.4], [-2.56, 0.0, 28.44], [-1.28, 2.56, 28.41], [-1.23, 2.59, 25.56], [-3.83, 3.84, 25.44], [-2.56, 0.0, 22.84], [-1.19, 2.56, 22.64]], "relaxed_positions_A": [[-5.11, 0.0, 7.0], [-5.11, 3.84, 7.38], [-5.11, 1.27, 7.38], [-6.38, 3.83, 8.29], [-6.38, 1.28, 8.29], [-6.37, 2.55, 9.19], [-3.84, 2.55, 9.19], [-5.11, 0.0, 10.1], [-5.11, 2.55, 10.1], [-5.11, 3.83, 10.99], [-5.11, 1.28, 10.99], [-6.38, 3.83, 11.89], [-6.38, 1.28, 11.89], [-6.38, 2.55, 12.8], [-3.83, 2.55, 12.8], [-5.11, 0.0, 13.7], [-5.11, 2.55, 13.7], [-5.11, 3.83, 14.6], [-5.11, 1.28, 14.6], [-3.83, 1.28, 15.5], [-6.38, 1.28, 15.5], [-6.38, 2.55, 16.41], [-3.83, 2.55, 16.41], [-5.12, -0.0, 17.32], [-5.11, 2.55, 17.31], [-5.08, 3.82, 18.2], [-5.13, 1.26, 18.24], [-3.86, 1.31, 19.13], [-6.45, 1.26, 19.16], [-6.38, 2.54, 20.06], [-3.91, 2.58, 20.09], [-5.15, 2.29, 20.7], [-7.66, 2.55, 7.0], [-5.11, -1.27, 7.38], [-7.66, 3.82, 7.38], [-6.38, -1.28, 8.29], [-8.93, 3.83, 8.29], [-8.92, 5.11, 9.19], [-6.4, 5.11, 9.19], [-7.66, 2.55, 10.1], [-7.66, 5.11, 10.1], [-5.11, -1.28, 10.99], [-7.66, 3.83, 10.99], [-6.38, -1.28, 11.89], [-8.94, 3.83, 11.89], [-8.94, 5.11, 12.8], [-6.38, 5.11, 12.8], [-7.66, 2.55, 13.7], [-7.66, 5.11, 13.7], [-5.11, -1.28, 14.6], [-7.66, 3.83, 14.6], [-6.38, 3.83, 15.5], [-8.94, 3.83, 15.5], [-8.94, 5.11, 16.41], [-6.38, 5.11, 16.41], [-7.66, 2.56, 17.31], [-7.67, 5.1, 17.31], [-5.12, -1.26, 18.21], [-7.65, 3.82, 18.21], [-6.34, 3.81, 19.1], [-8.87, 3.85, 19.17], [-8.77, 5.16, 20.14], [-6.32, 5.08, 19.86], [-7.43, 5.13, 20.64], [-0.0, 0.0, 7.0], [-7.66, 1.29, 7.38], [-7.66, -1.28, 7.38], [-1.28, 3.83, 8.29], [-1.28, 1.28, 8.29], [-1.26, 2.55, 9.19], [-6.4, -0.0, 9.19], [-10.21, 5.11, 10.1], [-7.66, 0.0, 10.1], [-7.66, 1.28, 10.99], [-7.66, -1.28, 10.99], [-1.28, 3.83, 11.89], [-1.28, 1.28, 11.89], [-1.28, 2.55, 12.8], [-6.38, 0.0, 12.8], [-7.66, -2.55, 13.7], [-7.66, 0.0, 13.7], [-7.66, 1.28, 14.6], [-7.66, -1.28, 14.6], [-6.38, -1.28, 15.5], [-1.28, 1.28, 15.5], [-1.28, 2.55, 16.41], [-6.38, 0.0, 16.41], [-10.2, 5.11, 17.31], [-7.65, 0.01, 17.31], [-7.67, 1.3, 18.21], [-7.65, -1.3, 18.21], [-6.38, -1.27, 19.18], [-1.28, 1.34, 19.05], [-1.34, 2.58, 19.86], [-6.55, -0.05, 20.14], [-7.88, -0.02, 20.64], [-2.56, 2.55, 7.0], [-2.55, 6.39, 7.38], [-2.55, 3.82, 7.38], [-3.83, 6.38, 8.29], [-3.83, 3.83, 8.29], [-3.82, 5.11, 9.19], [-8.95, 2.55, 9.19], [-2.55, 2.55, 10.1], [-2.55, 5.11, 10.1], [-2.55, 6.38, 10.99], [-2.55, 3.83, 10.99], [-3.83, 6.38, 11.89], [-3.83, 3.83, 11.89], [-3.83, 5.11, 12.8], [-8.94, 2.55, 12.8], [-2.55, 2.55, 13.7], [-2.55, 5.11, 13.7], [-2.55, 6.38, 14.6], [-2.55, 3.83, 14.6], [-1.28, 3.83, 15.5], [-3.83, 3.83, 15.5], [-3.83, 5.11, 16.41], [-8.94, 2.55, 16.41], [-2.56, 2.57, 17.3], [-2.55, 5.11, 17.31], [-2.52, 6.4, 18.25], [-2.57, 3.84, 18.19], [-1.32, 3.85, 19.09], [-3.83, 3.83, 19.16], [-3.75, 5.08, 20.09], [-8.94, 2.57, 20.06], [-2.51, 5.37, 20.7], [-5.11, 5.11, 7.0], [-2.55, 1.29, 7.38], [-5.11, 6.38, 7.38], [-3.83, 1.28, 8.29], [-3.83, -1.28, 8.29], [-3.82, -0.0, 9.19], [-1.29, -0.0, 9.19], [-5.11, 5.11, 10.1], [-2.55, 0.0, 10.1], [-2.55, 1.28, 10.99], [-5.11, 6.38, 10.99], [-3.83, 1.28, 11.89], [-3.83, -1.28, 11.89], [-3.83, 0.0, 12.8], [-1.28, 0.0, 12.8], [-5.11, 5.11, 13.7], [-2.55, 0.0, 13.7], [-2.55, 1.28, 14.6], [-5.11, 6.38, 14.6], [-3.83, 6.38, 15.5], [-3.83, -1.28, 15.5], [-3.83, 0.0, 16.41], [-1.28, 0.0, 16.41], [-5.1, 5.09, 17.3], [-2.55, 0.0, 17.29], [-2.58, 1.29, 18.19], [-5.07, 6.37, 18.19], [-3.8, 6.35, 19.13], [-6.37, 6.32, 19.05], [-3.84, -0.03, 20.0], [-1.26, 0.03, 20.01], [-2.55, -0.0, 20.22], [-6.38, 5.11, 31.28], [-7.66, 2.55, 31.44], [-7.66, 2.55, 28.48], [-6.38, 5.11, 28.45], [-6.42, 5.08, 25.57], [-6.38, -1.28, 25.52], [-7.66, 2.55, 22.18], [-6.47, 5.12, 22.65], [-5.11, 1.28, 31.28], [-6.38, -1.27, 31.44], [-6.38, -1.28, 28.48], [-5.11, 1.28, 28.45], [-5.13, 1.31, 25.53], [-7.66, 2.55, 25.52], [-6.38, -1.28, 22.44], [-5.1, 1.35, 22.65], [-2.55, 6.38, 31.28], [-3.83, 3.83, 31.44], [-3.83, 3.83, 28.48], [-2.55, 6.38, 28.45], [-2.52, 6.35, 25.53], [-2.55, 0.0, 25.57], [-3.83, 3.83, 22.43], [-2.55, 6.31, 22.65], [-1.28, 2.56, 31.28], [-2.55, 0.0, 31.44], [-2.55, 0.0, 28.48], [-1.28, 2.55, 28.45], [-1.24, 2.58, 25.57], [-3.83, 3.83, 25.49], [-2.55, 0.0, 22.82], [-1.19, 2.54, 22.65]], "largest_force_eV_per_A": 0.232}, "notes_on_the_results": {"warnings": ["BN's bare levels, and so the dipole, are those of its partly filled plane, and may be far from a real surface's. So may the line-up, where the crystals hardly bond.", "TbAs has few states at its Fermi level, which its faces, strain or doping can therefore move, and it's calculated without spin–orbit coupling."]}, "run_times": ["structure search with the learned potential PET-MAD and D3 (192 atoms): 905 s on 16 vCPUs (AMD EPYC).", "r²SCAN+rVV10 potentials and edges of a bulk crystal in our DFT code (2 atoms): 5 s on 16 vCPUs (AMD EPYC).", "HSE06 band edges of a bulk crystal in our DFT code (2 atoms): 6 s on 16 vCPUs (AMD EPYC).", "r²SCAN+rVV10 relaxation of a slab in our DFT code, 6 runs (32 to 192 atoms): 38 to 1,642 s each on 16 vCPUs (AMD EPYC, Intel Xeon).", "r²SCAN+rVV10 single point of a slab in our DFT code, 2 runs (192 atoms): 379 to 406 s each on 60 vCPUs (AMD EPYC, Intel Xeon).", "r²SCAN+rVV10 single point of a slab in our DFT code, 3 runs (32 to 160 atoms): 163 to 390 s each on 16 vCPUs (Intel Xeon)."]}